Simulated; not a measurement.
{"material": "R-3m B₆O(0001) on R-3m Sr₃V₂O₈(0001)", "family": "junctions of semiconductors and insulators", "design": {"substrate": "Sr3V2O8", "film": "B6O", "fit": 1}, "method": "One abrupt interface between two stoichiometric slabs in vacuum, at 0 K, with the film strained to the substrate. Indices are on the axes of each space group's standard setting. Each crystal was relaxed beforehand in r²SCAN+rVV10 in VASP. The learned potential PET-MAD ranked its faces and endings, and with D3 chose the arrangement, and but for magnetic metals and some other magnets set the film's thinning and inner displacements and each slab's far face, which DFT holds as they are. r²SCAN+rVV10 in our DFT code (PAW, 480 eV, dipole correction) relaxed up to 6 Å on each side of the interface, and the same atoms of each slab alone, for up to three pairs of endings. The values are those of the pair with the highest work of separation less the cost of its two cuts, which is the potential's less what the bare slabs gain in DFT. Band edges are those of the unstrained bulk crystals in HSE06, plus any spin–orbit shift from r²SCAN in VASP, lined up by the atoms' potentials in each slab's middle, and followed to the interface along any field there.", "check_against_measurements": {"summary": "The valence offsets were compared with published measurements on 103 pairs, whatever face was measured, and the conduction offsets on 40, many of them derived from measured gaps. They were 0.91 and 0.93 eV off (root mean square). Half of the valence offsets were within 0.38 eV, but 19 missed by over 1 eV, and the worst by 3.9 eV. Sorted afterwards, those with a face that is said to be made neutral by a partly filled plane, or with a warning of a field, did no better than predicting no change, and those with a gap of over 6 eV were about 1.2 eV off. The work and the dipole are unchecked. About a fifth of the library was added after this comparison: most of its magnets, ordered alloys and semimetals, every crystal of over 24 atoms, and those with Pr, Nd or a noble gas.", "properties": {"valence offset": {"bar": "missed, with a mean error in a change of 0.92 eV, against a bar of 0.35 and 1.76 for predicting no change", "least_change_taken_as_resolved": "0.95 eV"}, "conduction offset": {"bar": "missed, with a mean error in a change of 0.70 eV, against a bar of 0.35 and 1.42 for predicting no change", "least_change_taken_as_resolved": "0.95 eV"}}}, "known_limit": "Our DFT code often warns that a k-mesh, which is shifted off Γ, lacks the crystal's symmetry. For 107 bulk crystals with that warning, the HSE06 gaps were within 0.1 eV of VASP's. Its effect on the slabs is untested.", "warnings": ["Nothing tests how far the two crystals would react in time, or whether this interface could be grown. Other faces, endings or oxygen contents can give very different values."], "caution": "Some of these results are doubtful; see the notes after them.", "substrate": {"formula": "Sr3V2O8", "space_group": "R-3m", "lattice_lengths_A": [5.579, 5.579, 20.135], "face": "(0001)", "cells_in_the_ending": 1, "outer_planes_before_relaxing": "Sr, O₃ at 0.6 Å, V at 1.2 Å, SrO at 2.5 Å", "on_the_relaxed_bare_face": "each element's outermost atom lies at a depth of 0.0 Å for Sr, 0.2 Å for O and 1.0 Å for V", "hse06_gap_eV": 5.23, "r2scan_rvv10_gap_without_spin_orbit_coupling_eV": 4.06, "spin_orbit_coupling_included": true, "bare_ionisation_energy_eV": 5.38, "bare_electron_affinity_eV": 0.14}, "film": {"formula": "B6O", "space_group": "R-3m", "lattice_lengths_A": [5.373, 5.373, 12.259], "face": "(0001)", "cells_in_the_ending": 1, "outer_planes_before_relaxing": "B₃, B₃O at 1.0 Å, B₃O at 1.8 Å, B₃ at 2.8 Å", "on_the_relaxed_bare_face": "each element's outermost atom lies at a depth of 0.0 Å for B and 0.8 Å for O", "note": "The lattice lengths are the unstrained crystal's, and the bare levels the strained film's.", "hse06_gap_eV": 2.8, "r2scan_rvv10_gap_without_spin_orbit_coupling_eV": 2.11, "spin_orbit_coupling_included": false, "bare_ionisation_energy_eV": 7.66, "bare_electron_affinity_eV": 4.86}, "fit": "1 cell of B₆O(0001) on 1 of Sr₃V₂O₈(0001), with [2-1-10] along [1-210], in 27.0 Å² and 95 atoms; the film is strained by +3.8% and +3.8% in the plane and −0.6% along its normal", "values": {"valence_offset_eV": 0.99, "conduction_offset_eV": -1.44, "work_of_separation_J_per_m2": 2.16, "shortest_distance_across_A": 1.39, "interface_dipole_eV": 3.28, "alignment": "straddling (type I), with the lower conduction edge in B₆O and the higher valence edge in B₆O"}, "standard_errors": {}, "definitions": {"valence_offset_eV": "The film's valence edge less the substrate's.", "conduction_offset_eV": "The film's conduction edge less the substrate's.", "work_of_separation_J_per_m2": "The energy to part the interface into two relaxed slabs, with the film still strained.", "shortest_distance_across_A": "The shortest distance between an atom of the substrate and one of the film.", "interface_dipole_eV": "How far joining raises the film's levels against the substrate's, from where a common vacuum level puts them."}, "search": ["the learned potential PET-MAD, with D3's dispersion, relaxed 32 placings, and has a work of separation of 2.28 J/m² for this one", "Sr₃V₂O₈ ends, before relaxing and in one cell of its face, in Sr, O₃ at 0.6 Å, V at 1.2 Å, SrO at 2.5 Å", "B₆O ends, before relaxing and in one cell of its face, in B₃, B₃O at 1.0 Å, B₃O at 1.8 Å, B₃ at 2.8 Å"], "other_endings": [], "bonding": "shortest distance across 1.39 Å (B–O, the film's atom first); contacts within 1.17 times their covalent radii and 0.7 Å of both atoms' shortest: B–O 7.4 per nm² at 1.39 Å, O–Sr 3.7 per nm² at 2.49 Å, B–Sr 14.8 per nm² at 2.96–3.18 Å", "structure": {"cell_A": [[5.579, 0.0, 0.0], [-2.789, 4.831, 0.0], [0.0, 0.0, 48.0]], "symbols": "Sr O O O V O Sr O V O O O Sr Sr O O O V O Sr O V O O O Sr Sr O O O V O Sr O V O O O Sr B B B O B B B B B B O B B B B B B O B B B B B B O B B B B B B O B B B B B B O B B B B B B O B B B B B B O B B B", "substrate_atoms": 39, "positions_from_the_learned_potential_A": [[5.48, 0.01, 7.0], [4.23, 2.18, 7.43], [1.51, 2.73, 7.63], [2.42, 0.12, 7.24], [2.74, 1.61, 8.02], [-2.6, 4.67, 9.28], [-0.16, 3.41, 9.42], [2.88, 1.29, 9.69], [5.57, 0.0, 10.96], [1.4, 3.99, 11.49], [-1.42, 4.08, 11.63], [-0.07, 1.63, 11.46], [2.79, 1.61, 12.1], [0.0, 3.22, 13.52], [1.4, 0.81, 14.12], [4.18, 0.81, 14.12], [2.79, 3.22, 14.12], [2.79, 4.83, 14.7], [-0.0, 3.22, 15.93], [2.79, 1.61, 16.17], [2.79, 4.83, 16.4], [-0.0, 3.22, 17.63], [4.18, 2.42, 18.21], [1.4, 2.42, 18.21], [2.79, 0.0, 18.21], [2.79, 4.83, 18.81], [2.79, 1.61, 20.23], [1.39, 4.02, 20.9], [-1.28, 4.05, 20.71], [0.1, 1.69, 20.72], [-0.02, 3.2, 21.47], [-1.28, 2.47, 22.83], [0.07, 0.03, 22.79], [1.54, 2.38, 23.07], [2.95, 1.69, 23.88], [2.82, 0.13, 23.08], [4.51, 1.0, 25.02], [3.13, 3.38, 25.02], [0.12, 3.28, 24.77], [-1.42, 4.67, 41.0], [0.56, 1.25, 40.99], [2.53, 4.67, 40.99], [3.34, 1.92, 40.24], [4.66, 1.16, 40.05], [3.35, 3.44, 40.05], [2.03, 1.16, 40.05], [-0.75, 4.29, 39.41], [0.55, 2.02, 39.4], [1.87, 4.29, 39.4], [0.56, 3.53, 39.17], [-0.35, 0.83, 38.36], [-2.23, 4.1, 38.36], [1.46, 0.83, 38.36], [4.25, 1.39, 37.08], [3.34, 2.97, 37.09], [2.44, 1.39, 37.08], [0.55, 3.53, 36.21], [1.88, 2.76, 36.02], [3.35, 0.23, 36.02], [-0.78, 2.76, 36.02], [4.81, 1.08, 35.39], [3.34, 3.6, 35.39], [1.89, 1.08, 35.39], [0.56, 0.31, 35.2], [2.43, 2.44, 34.32], [3.34, 0.87, 34.32], [-1.32, 2.45, 34.32], [1.47, 3.0, 33.02], [0.55, 4.58, 33.02], [-0.35, 3.0, 33.02], [0.55, 0.31, 32.15], [-0.91, 4.37, 31.95], [0.56, 1.84, 31.96], [2.01, 4.37, 31.96], [2.02, 2.69, 31.33], [3.34, 0.38, 31.33], [-0.9, 2.69, 31.33], [3.35, 1.92, 31.14], [-0.35, 4.06, 30.26], [0.56, 2.48, 30.26], [1.47, 4.06, 30.27], [-1.32, 4.62, 28.97], [0.56, 1.36, 28.98], [2.44, 4.62, 28.99], [3.34, 1.92, 28.12], [4.67, 1.15, 27.94], [3.34, 3.45, 27.94], [2.01, 1.15, 27.89], [-0.79, 4.32, 27.3], [0.56, 1.96, 27.31], [1.89, 4.3, 27.36], [0.56, 3.54, 27.16], [-0.37, 0.81, 26.21], [-2.27, 4.09, 26.21], [1.48, 0.85, 26.15]], "relaxed_positions_A": [[5.48, 0.01, 7.0], [4.23, 2.18, 7.43], [1.51, 2.73, 7.63], [2.42, 0.12, 7.24], [2.74, 1.61, 8.02], [-2.6, 4.67, 9.28], [-0.16, 3.41, 9.42], [2.88, 1.29, 9.69], [5.57, 0.0, 10.96], [1.4, 3.99, 11.49], [-1.42, 4.08, 11.63], [-0.07, 1.63, 11.46], [2.79, 1.61, 12.1], [0.0, 3.22, 13.52], [1.4, 0.81, 14.12], [4.18, 0.81, 14.12], [2.79, 3.22, 14.12], [2.79, 4.83, 14.7], [0.0, 3.22, 15.93], [2.79, 1.61, 16.17], [2.79, 4.83, 16.4], [0.0, 3.22, 17.63], [4.18, 2.42, 18.21], [1.4, 2.42, 18.21], [2.79, 0.0, 18.21], [2.79, 4.83, 18.81], [2.79, 1.61, 20.23], [1.43, 4.05, 20.83], [-1.25, 4.07, 20.69], [0.13, 1.71, 20.69], [0.03, 3.23, 21.46], [-1.26, 2.48, 22.8], [0.11, 0.06, 22.72], [1.56, 2.4, 23.01], [2.99, 1.72, 23.82], [2.85, 0.14, 23.01], [4.48, 1.02, 25.01], [3.13, 3.36, 25.01], [0.16, 3.31, 24.72], [-1.47, 4.64, 41.03], [0.5, 1.22, 41.03], [2.47, 4.64, 41.03], [3.29, 1.89, 40.28], [4.6, 1.14, 40.09], [3.29, 3.41, 40.09], [1.98, 1.13, 40.09], [-0.81, 4.26, 39.44], [0.5, 1.99, 39.44], [1.81, 4.26, 39.44], [0.5, 3.5, 39.2], [-0.41, 0.81, 38.4], [-2.29, 4.07, 38.4], [1.41, 0.81, 38.4], [4.2, 1.36, 37.12], [3.29, 2.94, 37.12], [2.38, 1.36, 37.12], [0.5, 3.5, 36.25], [1.83, 2.73, 36.05], [3.29, 0.2, 36.05], [-0.84, 2.73, 36.06], [4.75, 1.05, 35.42], [3.28, 3.57, 35.42], [1.83, 1.05, 35.42], [0.5, 0.28, 35.23], [2.38, 2.42, 34.36], [3.29, 0.84, 34.36], [-1.38, 2.42, 34.36], [1.41, 2.97, 33.06], [0.5, 4.55, 33.06], [-0.41, 2.97, 33.06], [0.5, 0.28, 32.19], [-0.96, 4.34, 31.99], [0.5, 1.82, 31.99], [1.95, 4.35, 32.0], [1.96, 2.66, 31.36], [3.28, 0.35, 31.36], [-0.96, 2.66, 31.36], [3.29, 1.89, 31.17], [-0.41, 4.02, 30.3], [0.5, 2.45, 30.3], [1.41, 4.03, 30.3], [-1.39, 4.58, 29.01], [0.49, 1.33, 29.01], [2.38, 4.59, 29.0], [3.27, 1.88, 28.14], [4.6, 1.12, 27.94], [3.28, 3.41, 27.94], [1.93, 1.11, 27.92], [-0.87, 4.28, 27.32], [0.49, 1.93, 27.32], [1.82, 4.26, 27.35], [0.49, 3.5, 27.17], [-0.44, 0.77, 26.21], [-2.33, 4.05, 26.21], [1.39, 0.79, 26.23]], "largest_force_eV_per_A": 0.045}, "notes_on_the_results": {"warnings": ["The slab of B₆O carries a field, by which its levels are put 0.17 eV higher at the interface than in its middle. The values are less sure for that.", "In the slab of B₆O, the elements' potentials have shifted from the bulk's by amounts that differ by 0.48 eV, and their mean places its edges.", "Alone, the slab of B₆O has states deep in its gap, as a face that isn't fully reconstructed does. Its bare levels, the dipole and the work may therefore be far from a real surface's, and so may the line-up where the crystals hardly bond.", "The joined cell has next to no gap in r²SCAN, so the offsets depend on how the states there are filled.", "The joined cell has rearranged, moving an atom of O in Sr₃V₂O₈ by 2.5 Å, and another search could end elsewhere."]}, "run_times": ["structure search with the learned potential PET-MAD and D3 (95 atoms): 356 s on 16 vCPUs (AMD EPYC).", "r²SCAN+rVV10 potentials and edges of a bulk crystal in our DFT code, 2 runs (13 to 14 atoms): 4 to 11 s each on 16 vCPUs (AMD EPYC).", "HSE06 band edges of a bulk crystal in our DFT code, 2 runs (13 to 14 atoms): 8 to 22 s each on 16 vCPUs (AMD EPYC, Intel Xeon).", "r²SCAN+rVV10 relaxation of a slab in our DFT code, 3 runs (39 to 95 atoms): 62 to 179 s each on 16 vCPUs (Intel Xeon).", "r²SCAN+rVV10 single point of a slab in our DFT code, 3 runs (39 to 95 atoms): 29 to 108 s each on 16 vCPUs (Intel Xeon)."]}